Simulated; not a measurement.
{"formula": "Pt2RhTe6", "space_group": "P-31m", "property": "Bader charges", "method": {"name": "r²SCAN+rVV10, with Bader's analysis of the density", "program": "our DFT code", "known_error": "In our tests on over 100 crystals, our DFT code's and VASP's mean charges of an element differed by 0.01 e in the median, and by about 0.3 e at most, in perchlorates, where our DFT code's match a calculation with all the electrons."}, "notes": ["A Bader charge is not an oxidation state: in a salt it's usually smaller, and in an alloy it also counts how the atoms share the space.", "Our own script averages the atoms' charges, and gives any maximum of the density on a bond between two like atoms of a non-metal or metalloid to those atoms.", "Electrons between the atoms, as in an electride, count as an atom's unless the density has a maximum there.", "The values leave out spin–orbit coupling."], "structure": {"cell": {"a": 6.955, "c": 5.287}, "sites": [["Pt", "2c", "1/3", "2/3", 0], ["Rh", "1a", 0, 0, 0], ["Te", "6k", 0.3286, 0, 0.2546]], "relaxed_in": "r²SCAN+rVV10", "starting_structure": "a guess, made by putting other elements into another crystal's structure, and relaxing or resizing it with learned potentials"}, "values": {"mean_charges_e": {"Pt": -0.45, "Rh": -0.2, "Te": 0.18}, "mean_basin_volumes_Å3": {"Pt": 21.0, "Rh": 17.9, "Te": 26.9}}, "ground_state": {"method": "r²SCAN+rVV10", "program": "our DFT code", "energy_above_hull_meV_per_atom": 0, "magnetic_order": "none"}, "run_times": {"this_property": ["Our DFT code, r²SCAN+rVV10 single point with Bader charges (9 atoms, 490 k-points): 13 s on 16 vCPUs (AMD EPYC)."]}}